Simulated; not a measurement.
{"reaction": "IrCl(CO)3 + H2O → IrH(OH)Cl(CO)3", "what": "Oxidative addition in the gas: the metal inserts into the O–H bond of H2O.", "about": "One reaction of two uncharged molecules in the gas. The first is a precursor for atomic layer or chemical vapour deposition, a fragment of one or the product of its earlier exchanges, and the other a co-reactant, etchant, by-product or radical that it may meet. Such reactions run where doses overlap, and are only analogues of those on a surface. The reaction was listed by rule, so the same pair may react faster in another way, and its molecules may never have been made. Each is taken as a monomer, though some, such as BH3 and many of Al's, dimerise. Formulas show which atoms are joined, and no multiple bonds.", "method": {"program": "PySCF 2.15.1, in Gaussian basis sets with density fitting. Elements beyond Kr have scalar-relativistic core potentials, and lighter ones no relativity.", "search": "The learned potential OrbMol-v2 searched each molecule's shapes, conformers and spins. It sought the path from random guesses with the bonds half made, and by drawing the free molecules together, and followed each saddle down on both sides. Isomers of one complex are taken to interconvert freely.", "structures": "The lowest few forms of each molecule and the lowest path's saddles were relaxed in ωB97X-D3(BJ), in def2-TZVP with def2-SVP on C and H. So were that path's intermediates, and the reactants' complex and the deepest one where the potential binds them by over 34 kJ/mol, in one whole spin. That functional also gave the harmonic vibrations (by finite differences), the dipoles, the Mayer bond orders and the Hirshfeld charges, whose free atoms are spherical, spin-restricted Hartree–Fock ones.", "energies": "Single points on those structures in def2-TZVPD, with no counterpoise correction. ωB97M-V is the main method, and each molecule has the spin that is lowest in it. Open shells are unrestricted, and so is a singlet saddle, pair's complex or molecule with a partly filled d shell, where ωB97X-D3(BJ) finds that lower. Those states were tested for stability only in that functional, from which the others start. The d⁰ molecules of Cr, Ru and Os were tested too, unless a doubt says otherwise, but are taken as open shells only where all four functionals prefer that by 8 kJ/mol or more, since exact exchange favours it. Other singlet molecules are restricted and untested. r²SCAN has no exact exchange, and usually puts barriers too low. Spin–orbit coupling is left out, but for the levels of free O, OH and halogen atoms, which are from separate first-order PBE0 runs in our DFT code.", "CCSD(T)": "On restricted Hartree–Fock orbitals with a frozen core, in def2-TZVPP, plus MP2's change on going to def2-QZVPP. It isn't extrapolated to a complete basis. Transition metals' outer s and p shells, and the d shells of Ga to Br and In to I, are correlated in these valence bases with no counterpoise correction, which overbinds their saddles and complexes (by up to 26 kJ/mol, or 39%, in a few tests in MP2).", "thermal_terms": "Ideal gases at 1 bar, of rigid rotors with unscaled harmonic vibrations, each in one conformer. The entropy of modes under about 100 cm⁻¹ is damped by Grimme's formula. All the methods share these terms.", "rates": "Transition-state theory from the free reactants over each saddle, with Eckart's tunnelling. That is in series with their meeting, as hard spheres 5 Å across, and with the products' parting, by detailed balance with such a meeting (or for a single product, with its falling apart at kT/h). They're forward rates, in the limit of high pressure, with any complex in a steady state. An error of 10 kJ/mol changes one eightfold at 300 °C. The shared entropies' error can be tenfold too, and isn't in the spread."}, "known_errors": ["Against measurements on small molecules, ωB97M-V missed three of our five marks. Its reaction enthalpies are off by 7 kJ/mol on average (8%) in 27 cases with no transition metal, which passed, and by 20 (24%) in 14 with one, which missed. Its 16 rates of abstraction are off threefold on average, which passed. Its 12 other rates are off twentyfold, and their changes between like cases by 106%, which missed. The worst are its only two of transition metals: Ti(NMe2)4 with NH3 is ten million times too slow, for no known reason, and Fe(CO)4 with H2, which changes spin, 20,000 times too fast. Its 20 activation energies are off by 7 kJ/mol (42%), which missed. In that order CCSD(T), which lacks that Ti case, is off by 6%, 16%, elevenfold, eightfold and 21%. Four more cases have no calculated rate. Nearly all the rates are of silanes and germanes, and none is of Mo, W, Ru, Rh or Ir, nor of an exchange between centres, a silylation, an addition to an oxo or a transfer of O.", "In 47 random cases with a rate, most of them small, a separate search from other random starts gave one over ten times higher in 1 (2%), by 300,000 times, and over ten times lower in 2.", "DFT refines only the potential's lowest saddle for a stage, unless that fails. "], "molecules": {"IrCl(CO)3": {"spin": "singlet", "charges_e": ["Ir -0.00"], "dipole_D": 2.78, "symmetry_number": 2}, "H2O": {"spin": "singlet", "reacting_bonds": ["O–H 0.96 Å, order 1.00"], "dipole_D": 2.05, "symmetry_number": 2}, "IrH(OH)Cl(CO)3": {"spin": "singlet", "reacting_bonds": ["Ir–O 2.02 Å, order 0.73", "Ir–H 1.59 Å, order 0.79"], "charges_e": ["Ir +0.18"], "dipole_D": 3.88, "symmetry_number": 1}}, "the_parted_bond_in_the_product": "O–H 2.49 Å, order 0.02", "reaction_enthalpy_at_298_K_kJ_mol": {"ωB97M-V": 48.9, "PW6B95-D3(BJ)": 65.6, "PBE0-D3(BJ)": 58.9, "r²SCAN-D4": 44.1, "CCSD(T)": 54.7, "range": "21.5 kJ/mol, 39% of their mean size", "signs": "agree"}, "of_which_zero_point_kJ_mol": 5.5, "reaction_entropy_at_298_K_J_mol_K": -152.5, "ωB97M-V_reaction_free_energy_at_1_bar_kJ_mol": {"100 °C": 106.0, "200 °C": 121.4, "300 °C": 136.6, "400 °C": 151.7}, "paths": [{"whole_spin": "singlet", "tries": 280, "path": "The lowest found. A lower one may exist.", "stages": [{"saddle_between": "the reactants' complex and the product, by descents in DFT", "imaginary_mode_cm-1": "1403i", "enthalpy_over_the_free_reactants_at_298_K_kJ_mol": {"ωB97M-V": 182.8, "PW6B95-D3(BJ)": 190.9, "PBE0-D3(BJ)": 178.7, "r²SCAN-D4": 158.5, "CCSD(T)": 184.2, "range": "32.4 kJ/mol, 18% of their mean size", "signs": "agree"}, "of_which_zero_point_kJ_mol": -2.4, "entropy_at_298_K_J_mol_K": -141.8, "parting": ["O–H 1.38 Å, order 0.33"], "forming": ["Ir–O 2.14 Å, order 0.52", "Ir–H 1.66 Å, order 0.59"], "charge_on_the_first_reactants_atoms_e": 0.08, "structure_Å": "Ir 0.00 0.00 0.00; C 0.26 1.84 0.57; O 0.43 2.90 0.94; C -1.79 0.37 -0.40; O -2.88 0.59 -0.66; C -0.17 -1.85 -0.62; O -0.24 -2.93 -0.95; Cl 0.17 -0.73 2.33; O 2.08 -0.30 -0.40; H 1.11 0.28 -1.20; H 2.58 0.32 0.15"}]}], "rates": {"°C": [100, 200, 300, 400], "log10_rate_constant_cm3_per_molecule_and_s": {"ωB97M-V": [-38.7, -33.5, -29.9, -27.4], "PW6B95-D3(BJ)": [-39.9, -34.4, -30.7, -28.0], "PBE0-D3(BJ)": [-38.2, -33.0, -29.6, -27.1], "r²SCAN-D4": [-35.3, -30.8, -27.7, -25.5], "CCSD(T)": [-38.9, -33.6, -30.1, -27.5], "range": [4.6, 3.6, 3.0, 2.5]}, "ωB97M-V_log10_chance_per_collision": [-29.5, -24.2, -20.8, -18.3], "ωB97M-V_limited_at_300_°C_by": "a saddle", "ωB97M-V_tunnelling_factor_at_the_highest_saddle": [5.1, 2.4, 1.8, 1.5]}, "doubts": ["A single product has to lose its energy in collisions, so at a reactor's low pressure the rate can be far lower, or the product may fall apart in another way."], "run_times": ["search over shapes, conformers and spins, with the learned potential OrbMol-v2, 3 runs (3 to 11 atoms): 13 to 46 s each on 4 vCPUs (AMD EPYC, Intel Xeon).", "ωB97X-D3(BJ) relaxations and vibrations, and single points in four functionals, in PySCF (8 atoms): 3,676 s on 16 vCPUs (Intel Xeon).", "ωB97X-D3(BJ) relaxations and vibrations, and single points in four functionals, in PySCF (3 atoms): 18 s on 4 vCPUs (AMD EPYC).", "ωB97X-D3(BJ) relaxations and vibrations, and single points in four functionals, in PySCF (11 atoms): 1,812 s on 8 vCPUs (AMD EPYC).", "search for a reaction's path, with the learned potential OrbMol-v2, 3 runs (11 atoms): 238 to 511 s each on 16 vCPUs (AMD EPYC).", "ωB97X-D3(BJ) saddle search and vibrations, and single points in four functionals, in PySCF (11 atoms): 2,146 s on 8 vCPUs (AMD EPYC).", "CCSD(T) in a triple-zeta basis, and MP2 in that and a quadruple-zeta one, in PySCF, 3 runs (8 to 11 atoms): 1,254 to 2,595 s each on 16 vCPUs (AMD EPYC).", "CCSD(T) in a triple-zeta basis, and MP2 in that and a quadruple-zeta one, in PySCF (3 atoms): 5 s on 4 vCPUs (AMD EPYC)."]}